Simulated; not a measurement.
{"formula": "BaHgSiSe4", "space_group": "Ama2", "property": "Bader charges", "method": {"name": "r²SCAN+rVV10, with Bader's analysis of the density", "program": "our DFT code", "known_error": "In our tests on over 100 crystals, our DFT code's and VASP's mean charges of an element differed by 0.01 e in the median, and by about 0.3 e at most, in perchlorates, where our DFT code's match a calculation with all the electrons."}, "notes": ["Sites are numbered by element in the order of the structure's list, and are given only where an element's atoms differ by 0.05 e or more.", "A Bader charge is not an oxidation state: in a salt it's usually smaller, and in an alloy it also counts how the atoms share the space.", "Our own script averages the atoms' charges, and gives any maximum of the density on a bond between two like atoms of a non-metal or metalloid to those atoms.", "The values leave out spin–orbit coupling.", "The remaining notes are on the crystal's structure and ground state.", "The gap in r²SCAN+rVV10 is typically 20 to 30% too narrow, by our tests."], "values": {"mean_charges_e": {"Ba": 1.5, "Hg": 0.45, "Si": 2.24, "Se": -1.05}, "charges_of_unlike_sites_e": {"Se1": -0.95, "Se2": -1.14, "Se3": -1.05}, "mean_basin_volumes_Å3": {"Ba": 27.8, "Hg": 26.0, "Si": 8.2, "Se": 35.1}}, "structure": {"cell": {"a": 11.198, "b": 10.959, "c": 6.669}, "sites": [["Ba", "4a", 0, 0, 0], ["Hg", "4b", 0.25, 0.171, 0.4292], ["Si", "4b", 0.25, 0.2842, 0.9775], ["Se", "4b", 0.25, 0.1045, 0.796], ["Se", "4b", 0.25, 0.4355, 0.75], ["Se", "8c", 0.0857, 0.2764, 0.1812]], "relaxed_in": "r²SCAN+rVV10", "starting_structure": "a guess, made by putting other elements into another crystal's structure, and relaxing or resizing it with learned potentials"}, "ground_state": {"method": "r²SCAN+rVV10", "program": "our DFT code", "energy_above_hull_meV_per_atom": 0, "magnetic_order": "none"}, "run_times": {"this_property": ["Our DFT code, r²SCAN+rVV10 single point with Bader charges (14 atoms, 108 k-points): 42 s on 4 vCPUs (AMD EPYC)."]}}